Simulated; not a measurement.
{"formula": "SrB3O4(OH)3", "space_group": "P2_1/c", "property": "a calculation that gave no result", "of": {"calculation": "Bader's analysis"}, "method": {"name": "Bader's analysis, for the crystal as relaxed in r²SCAN", "program": "dft"}, "notes": ["The remaining notes are on the crystal's structure and ground state.", "The gap in r²SCAN is typically 20 to 30% too narrow, by our tests."], "structure": {"cell": {"a": 7.399, "b": 8.224, "c": 8.693, "beta": 98.4}, "sites": [["Sr", "4e", 0.0718, 0.2128, 0.3892], ["H", "4e", 0.153, 0.6193, 0.4245], ["H", "4e", 0.3231, 0.5513, 0.1042], ["H", "4e", 0.36, 0.0442, 0.9434], ["B", "4e", 0.2321, 0.6489, 0.885], ["B", "4e", 0.3202, 0.0341, 0.1718], ["B", "4e", 0.4806, 0.1923, 0.7144], ["O", "4e", 0.0933, 0.7207, 0.3807], ["O", "4e", 0.181, 0.5489, 0.7463], ["O", "4e", 0.214, 0.5476, 0.0282], ["O", "4e", 0.2565, 0.0452, 0.0031], ["O", "4e", 0.3425, 0.2032, 0.2374], ["O", "4e", 0.4109, 0.7215, 0.8957], ["O", "4e", 0.4969, 0.5526, 0.6977]], "relaxed_in": "r²SCAN", "starting_structure": "a guess, made by putting other elements into another crystal's structure, and relaxing or resizing it with learned potentials"}, "ground_state": {"method": "r²SCAN", "program": "dft", "energy_above_hull_meV_per_atom": 0, "magnetic_order": "none"}, "notes_on_the_results": {"notes": ["The DFT code has no result, since this run didn't finish."]}, "run_times": {"this_calculation": ["r²SCAN single point with Bader charges, stopped by an error, 3 runs (56 atoms, 80 k-points): 3.0 to 5.2 min each on 16 vCPUs, summing to 13 min."]}}